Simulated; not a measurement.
{"property": "wetting of a surface by a metal: the energies of its first pseudomorphic layers", "metal": "Al", "substrate": "bare TiN(100)", "series": ["Whole layers on bare TiN(100), by the metal", "Whole layers of Al, by the substrate"], "slab": "The slab was cut from the bulk crystal, with 8 atomic layers. The lowest 2 are held at the bulk's places. Its cell has 16 atoms. ", "method": "Plane-wave PAW DFT, with a dipole correction, a 16×16 k-mesh shifted off Γ and 0.15 eV of Gaussian smearing, from which the energies are extrapolated to none. r²SCAN+rVV10 (cutoff 510 eV) chose the structures. PBEsol (510 eV), rev-vdW-DF2 (510 eV) and RPBE (510 eV) relaxed those again wherever they give a value, with no wider search. All are on r²SCAN+rVV10's lattice. In the DFT code each final energy had a search for lower electronic states with collinear spins, which doesn't try every magnetic order. There is no spin–orbit, zero-point or thermal term, and no vibrations were calculated. The free atom is in each method's lowest state, which needn't be the real atom's.", "search": "Each layer has one atom in the face's smallest cell. It was relaxed from several symmetric places on each of the lowest stacks so far. Each method then relaxed the best again from a shifted start with no symmetry, while the other places may be saddles. The face's smallest cell allows nothing with a longer period, such as a slightly denser or looser layer, a dislocation, a ripple, or an alloy or antiferromagnetic order within a layer, any of which could lie lower. The clean face is unreconstructed too, which favours wetting where the real one reconstructs.", "definitions": "A layer's energy is the best stack's with it less the best without it, for each atom, over the unstrained bulk metal. If the first is negative, a whole layer is lower than large islands on this bare surface, so the metal wets it in equilibrium. If it's positive, this pseudomorphic layer alone doesn't wet.", "known_errors": "This method missed our own mark against measurements. In r²SCAN+rVV10 the first layer's sign gave the observed growth in 29 of 35 pairs, and wrongly said 'wets' in 1 and 'does not wet' in 5, while guessing that metals alone are wetted gets 29. Most of the latter misses are cobalt's. Real growth needn't be in equilibrium, and no nitride or carbide was among those pairs. On twelve of their own faces, metals' layers, which should be zero, were within 0.04 eV of it (about 1% of their cohesive energies). The smallest cell can hold a layer that isn't stable. ", "layers'_energies_over_the_bulk_metal_eV": {"layer 1": {"r²SCAN+rVV10": 0.2, "PBEsol": 0.17, "rev-vdW-DF2": 0.09, "RPBE": 0.34}, "layer 2": {"r²SCAN+rVV10": 0.07, "PBEsol": 0.09, "rev-vdW-DF2": 0.11, "RPBE": 0.12}, "layer 3": {"r²SCAN+rVV10": 0.2, "PBEsol": 0.17, "rev-vdW-DF2": 0.16, "RPBE": 0.13}}, "agreement_on_the_sign": {"layer 1": "all 4 methods agree", "layer 2": "all 4 methods agree", "layer 3": "all 4 methods agree"}, "first_layer's_change_of_the_surface_energy_J_per_m2": {"r²SCAN+rVV10": 0.36, "PBEsol": 0.31, "rev-vdW-DF2": 0.17, "RPBE": 0.61}, "first_layer's_binding_against_free_atoms_eV": {"r²SCAN+rVV10": 3.54, "PBEsol": 3.64, "rev-vdW-DF2": 3.25, "RPBE": 2.82}, "free_atom's_unpaired_electrons": {"r²SCAN+rVV10": 1.0, "PBEsol": 1.0, "rev-vdW-DF2": 1.0, "RPBE": 1.0}, "bulk_metal_cohesive_energy_eV": {"r²SCAN+rVV10": 3.74, "PBEsol": 3.81, "rev-vdW-DF2": 3.35, "RPBE": 3.16}, "in_r²SCAN+rVV10": {"surface_cell_ang": [[2.485, -1.657], [1.657, 2.485]], "bulk_metal": "fcc, with a = 3.990 Å", "principal_strains_of_the_layers_percent": {"against its own fcc (100)": [5.9, 5.9]}, "clean_slab": {"work_function_eV": 2.85}, "with 1 layer": {"neighbours_beneath_from_the_first_layer_up": ["1 N at 2.00 Å, and straight above N at a depth of 2.00 Å"], "top_layer's_other_places_over_this_one_eV": {"2 N at 3.02 Å and 2 Ti at 3.06 Å": 0.7, "1 Ti at 3.01 Å, and straight above Ti at a depth of 3.01 Å": 0.81}, "bader_charges_from_the_first_layer_up_e": [0.4], "Hirshfeld_moments_from_the_first_layer_up_muB": [0.0], "work_function_eV": 3.85, "atoms_ang": ["Ti 0.000 0.000 2.000", "N 2.071 0.414 2.000", "N 0.000 0.000 4.112", "Ti 2.071 0.414 4.112", "Ti -0.001 0.001 6.233", "N 2.070 0.415 6.230", "N -0.002 0.002 8.333", "Ti 2.069 0.416 8.351", "Ti -0.003 0.002 10.450", "N 2.068 0.416 10.453", "N -0.004 0.003 12.566", "Ti 2.067 0.417 12.550", "Ti -0.005 0.003 14.668", "N 2.066 0.417 14.689", "Ti 2.066 0.418 16.750", "N -0.005 0.003 16.770", "Al -0.006 0.004 18.768"]}, "with 2 layers": {"neighbours_beneath_from_the_first_layer_up": ["1 N at 1.93 Å, and straight above N at a depth of 1.93 Å", "4 Al at 2.70 Å, and straight above Ti at a depth of 3.76 Å"], "bader_charges_from_the_first_layer_up_e": [0.4, 0.1], "Hirshfeld_moments_from_the_first_layer_up_muB": [0.0, 0.0], "work_function_eV": 3.92, "atoms_ang": ["Ti 0.000 0.000 2.000", "N 2.071 0.414 2.000", "N 0.000 0.000 4.112", "Ti 2.071 0.414 4.112", "Ti -0.002 0.001 6.226", "N 2.069 0.415 6.232", "N -0.004 0.002 8.321", "Ti 2.067 0.416 8.360", "Ti -0.005 0.003 10.432", "N 2.066 0.417 10.458", "N -0.007 0.004 12.557", "Ti 2.064 0.418 12.553", "Ti -0.008 0.005 14.682", "N 2.063 0.419 14.651", "Ti 2.062 0.420 16.686", "N -0.009 0.005 16.832", "Al -0.009 0.005 18.762", "Al 2.062 0.420 20.449"]}, "with 3 layers": {"neighbours_beneath_from_the_first_layer_up": ["1 N at 1.95 Å, and straight above N at a depth of 1.95 Å", "4 Al at 2.74 Å, and straight above Ti at a depth of 3.84 Å", "4 Al at 2.80 Å, and straight above Al at a depth of 3.59 Å"], "bader_charges_from_the_first_layer_up_e": [0.32, 0.17, -0.01], "Hirshfeld_moments_from_the_first_layer_up_muB": [0.0, 0.0, 0.0], "work_function_eV": 4.19, "atoms_ang": ["Ti 0.000 0.000 2.000", "N 2.071 0.414 2.000", "N 0.000 0.000 4.112", "Ti 2.071 0.414 4.112", "Ti 0.000 0.000 6.234", "N 2.071 0.414 6.231", "N 0.000 -0.001 8.327", "Ti 2.071 0.414 8.360", "Ti 0.000 -0.001 10.434", "N 2.072 0.413 10.466", "N 0.001 -0.001 12.560", "Ti 2.072 0.413 12.566", "Ti 0.001 -0.002 14.684", "N 2.072 0.413 14.670", "Ti 2.072 0.412 16.696", "N 0.001 -0.002 16.838", "Al 0.001 -0.002 18.790", "Al 2.072 0.413 20.535", "Al 4.143 0.827 22.381"]}}, "run_times": ["r²SCAN+rVV10 relaxation of a clean slab (16 atoms): 395 s on 16 vCPUs (Intel Xeon).", "r²SCAN+rVV10 relaxation of whole layers, with the search for lower states, in the DFT code, 5 runs (17 to 18 atoms): 597 to 1,128 s each on 8 vCPUs (AMD EPYC 9755, Intel Xeon).", "r²SCAN+rVV10 relaxation of whole layers from a shifted start, with no symmetry, in the DFT code, 4 runs (17 to 18 atoms): 92 to 291 s each on 8 vCPUs (AMD EPYC, Intel Xeon).", "PBEsol relaxation of a clean slab (16 atoms): 13 s on 16 vCPUs (AMD EPYC).", "PBEsol relaxation of whole layers, with the search for lower states, in the DFT code, 3 runs (17 to 19 atoms): 186 to 349 s each on 16 vCPUs (AMD EPYC, Intel Xeon).", "PBEsol relaxation of whole layers from a shifted start, with no symmetry, in the DFT code, 3 runs (17 to 19 atoms): 43 to 85 s each on 16 vCPUs (AMD EPYC, Intel Xeon).", "rev-vdW-DF2 relaxation of a clean slab (16 atoms): 37 s on 16 vCPUs (Intel Xeon).", "rev-vdW-DF2 relaxation of whole layers, with the search for lower states, in the DFT code, 3 runs (17 to 19 atoms): 190 to 236 s each on 16 vCPUs (AMD EPYC, Intel Xeon).", "rev-vdW-DF2 relaxation of whole layers from a shifted start, with no symmetry, in the DFT code, 3 runs (17 to 19 atoms): 58 to 163 s each on 16 vCPUs (AMD EPYC, Intel Xeon).", "RPBE relaxation of a clean slab (16 atoms): 23 s on 16 vCPUs (AMD EPYC).", "RPBE relaxation of whole layers, with the search for lower states, in the DFT code, 3 runs (17 to 19 atoms): 148 to 271 s each on 16 vCPUs (AMD EPYC, Intel Xeon).", "RPBE relaxation of whole layers from a shifted start, with no symmetry, in the DFT code, 3 runs (17 to 19 atoms): 65 to 124 s each on 16 vCPUs (AMD EPYC, Intel Xeon).", "r²SCAN+rVV10 relaxation of whole layers, with the search for lower states, in the DFT code, 4 runs (18 to 19 atoms): 234 to 2,134 s each on 16 vCPUs (AMD EPYC, Intel Xeon).", "r²SCAN+rVV10 relaxation of whole layers from a shifted start, with no symmetry, in the DFT code, 3 runs (19 atoms): 64 to 168 s each on 16 vCPUs (AMD EPYC, Intel Xeon).", "r²SCAN+rVV10 single point of a clean slab, with the search for lower states, in the DFT code (16 atoms): 161 s on 16 vCPUs (AMD EPYC).", "r²SCAN+rVV10 states of a free atom in the DFT code (1 atoms): 249 s on 8 vCPUs (AMD EPYC).", "r²SCAN+rVV10 relaxation of a bulk metal in the DFT code (1 atoms): 8 s on 8 vCPUs (AMD EPYC).", "PBEsol single point of a clean slab, with the search for lower states, in the DFT code (16 atoms): 175 s on 16 vCPUs (Intel Xeon).", "PBEsol states of a free atom in the DFT code (1 atoms): 78 s on 8 vCPUs (AMD EPYC).", "PBEsol relaxation of a bulk metal in the DFT code (1 atoms): 6 s on 8 vCPUs (AMD EPYC).", "rev-vdW-DF2 single point of a clean slab, with the search for lower states, in the DFT code (16 atoms): 163 s on 16 vCPUs (Intel Xeon).", "rev-vdW-DF2 states of a free atom in the DFT code (1 atoms): 164 s on 8 vCPUs (AMD EPYC).", "rev-vdW-DF2 relaxation of a bulk metal in the DFT code (1 atoms): 9 s on 8 vCPUs (AMD EPYC).", "RPBE single point of a clean slab, with the search for lower states, in the DFT code (16 atoms): 134 s on 16 vCPUs (AMD EPYC).", "RPBE states of a free atom in the DFT code (1 atoms): 42 s on 8 vCPUs (AMD EPYC).", "RPBE relaxation of a bulk metal in the DFT code (1 atoms): 9 s on 8 vCPUs (AMD EPYC)."]}